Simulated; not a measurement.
{"series": "Fe in place of Ta at the dislocations of Ta", "what_changes": "the dislocation", "about": "These values are gathered from the members' own records, and the series may have further members that aren't given here. A pair of members is compared in the methods that have both. The methods disagree on it if two put it in opposite orders, each by more than any stated margin, and it's otherwise too close to tell if one is within that margin. Signs are counted likewise. A percentage is null where the mean size is within the margin. Agreement between methods doesn't show that they're right.", "quantities": [{"quantity": "the binding energy at the best place found, in eV (positive for attraction)", "methods_and_checks": ["Plane-wave PAW DFT, on periodic arrays of dislocations 1 to 4 nm apart. PBEsol relaxed the structures, or RPBE those of Fe, Co and Ni, and the other methods are single points. This kind of calculation narrowly missed its check against measurements. r²SCAN gave 9 of 13 bindings within a factor of 1.5 (median error 18%), while H in Al, N in Fe, O in Ta and Ag in Al were 36 to 70% too weak. Differences between like cases had 13 of 16 signs right, but a median error of 53%, where 50% was allowed. That covers only the hosts Al, Fe, Ni, Cu, Ag, Ta and W."], "members": [{"member": "1/2⟨111⟩ 71° mixed dislocation", "PBEsol": 0.94, "r²SCAN": 0.85, "RPBE": 0.89}, {"member": "1/2⟨111⟩ edge dislocation", "PBEsol": 0.83, "r²SCAN": 0.72, "RPBE": 0.76}, {"member": "1/2⟨111⟩ screw dislocation", "note": "Its record lists doubts.", "PBEsol": 0.01, "r²SCAN": 0.08, "RPBE": 0.02}, {"member": "⟨100⟩ edge dislocation", "PBEsol": 1.7, "r²SCAN": 1.58, "RPBE": 1.58}], "agreement": {"margin": 0.03, "all methods": {"on_each_member's_sign": {"agree": 3, "disagree": 0, "too_close_to_tell": 1}, "on_each_pair's_order": {"agree": 6, "disagree": 0}}, "r²SCAN against PBEsol": {"on_each_member's_sign": {"agree": 3, "disagree": 0, "too_close_to_tell": 1}, "on_each_pair's_order": {"agree": 6, "disagree": 0}, "mean_difference": -0.0625, "mean_absolute_difference_as_percent_of_the_mean_size": 11.2, "mean_absolute_difference_in_changes_between_members_as_percent_of_their_mean_size": 11.4}, "RPBE against PBEsol": {"on_each_member's_sign": {"agree": 3, "disagree": 0, "too_close_to_tell": 1}, "on_each_pair's_order": {"agree": 6, "disagree": 0}, "mean_difference": -0.0575, "mean_absolute_difference_as_percent_of_the_mean_size": 7.2, "mean_absolute_difference_in_changes_between_members_as_percent_of_their_mean_size": 7.9}}}]}